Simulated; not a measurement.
{"formula": "Ni13Au3", "space_group": "Amm2", "property": "magnetocrystalline anisotropy and orbital moments", "method": {"name": "r²SCAN with spin–orbit coupling, in the projected form, by second variation, summed by tetrahedra, without the spins' canting", "program": "dft", "known_error": "On 20 ferromagnetic metals in our tests, given their measured structures and orders, it had the measured easy direction for 16 and the anisotropy constant within a factor of two for 10, but another order can reverse its sign. r²SCAN has no unique form for spins that can tilt. On 60 random magnets with small cells, in the DFT code but with smearing, older PAW data and coarser k-meshes, the spin–orbit part in its multicollinear form, which we trust less, differed from the projected form's by a median of 21%, and had the other sign for 6."}, "notes": ["The anisotropy field is 2K/M, the magnetic hardness is √(K/μ₀M²), and the bound on the energy product is for a coercivity as large as that field.", "With so heavy an element, second variation can be a third off a self-consistent result.", "The anisotropy is for 0 K, and includes the dipolar energy. We haven't tested the orbital moments against measurements.", "An element's sites are numbered as they come in the structure.", "The remaining notes are on the crystal's structure and ground state.", "r²SCAN can give a metal moments that are too large, or that the real one lacks, and can choose the wrong order."], "structure": {"cell": {"a": 7.141, "b": 7.278, "c": 7.365}, "sites": [["Ni", "2a", 0, 0, -0.0314], ["Ni", "2a", 0, 0, 0.5001], ["Ni", "2b", 0.5, 0, -0.0219], ["Ni", "4c", 0.2447, 0, 0.7456], ["Ni", "4d", 0, 0.2653, 0.2358], ["Ni", "4e", 0.5, 0.2561, 0.2452], ["Ni", "8f", 0.2399, 0.2532, 0.4849], ["Au", "2b", 0.5, 0, 0.5028], ["Au", "4c", 0.2404, 0, 0.2307]], "relaxed_in": "r²SCAN", "starting_structure": "a guess, made by putting other elements into a known structure and scaling its cell"}, "values": {"anisotropy_constant_MJ_per_m3": 0.31, "anisotropy_energy_meV_per_magnetic_atom": 0.029, "easy_axis": "b", "hard_axis": "c", "direction_is_clear_of_the_k_point_error": true, "anisotropy_field_T": 1.3, "magnetic_hardness_parameter": 1.04, "bound_on_the_energy_product_kJ_per_m3": 72, "spin_magnetisation_T": 0.6, "orbital_moments_μB": {"spins along b": {"Ni1": 0.038, "Ni2": 0.052, "Ni3": 0.062, "Ni4": 0.059, "Ni5": 0.05, "Ni6": 0.051, "Ni7": 0.051, "Au1": 0.027, "Au2": 0.025}, "spins along a": {"Ni1": 0.04, "Ni2": 0.052, "Ni3": 0.052, "Ni4": 0.059, "Ni5": 0.052, "Ni6": 0.044, "Ni7": 0.05, "Au1": 0.031, "Au2": 0.03}}}, "ground_state": {"method": "r²SCAN", "program": "dft", "energy_above_hull_meV_per_atom": 103, "magnetic_order": "ferromagnetic"}, "notes_on_the_results": {"notes": ["Spin–orbit coupling is added to the collinear state by second variation. In r²SCAN the spin moments within atomic spheres are Ni1 0.82, Ni2 0.83, Ni3 0.83, Ni4 0.88, Ni5 0.82, Ni6 0.80, Ni7 0.79, Au1 0.09, Au2 0.05 μB.", "The easiest direction is b. Spins along a cost 0.0289 meV per magnetic atom more, and along c, the hardest, 0.0344. The barrier between the first two is K = 0.315 MJ/m³, to within about 0.049 from the k-points and how they are summed.", "In meV per magnetic atom, the energy along a less that along b is made of +0.0244 from spin–orbit coupling in second variation with smearing, +0.0051 from removing the smearing and −0.0006 from the dipolar fields between the atoms (without a sample's shape). Half the change in each element's spin–orbit energy is Ni +0.0187, Au +0.0072. That splits what two elements cause together equally between them, and would add up to the first part if second order were exact.", "Orbital moments are means over a site's atoms, projected on orthogonalised (Löwdin) atomic orbitals, in second variation, and positive where parallel to the atom's spin.", "The dipolar part is summed over the spin density of the run without spin–orbit coupling. It leaves out each atom's field on itself, taking an atom to be all the points that lie nearest to it.", "In its projected form, r²SCAN sees the spin density only along the direction that is being tested, so a tilt of the spins away from that direction has no exchange field. Symmetry lets the spins cant when they lie along some of these directions. The projected form leaves out the energy of that canting, which can exceed the whole anisotropy, and reverse its sign.", "By the DFT code's own check, the state without spin–orbit coupling may be unstable. No lower one was sought, and it could have another anisotropy.", "The finest k-mesh has 5,832 points. The directions' energies are summed on it by tetrahedra, which have no smearing but converge more slowly with the k-mesh. The density, the spin and orbital moments and the elements' shares have a Gaussian smearing of 0.1 eV. The PAW data and the cutoff, of 528 eV, are the defaults of the DFT code."]}, "run_times": {"this_property": ["r²SCAN single point (16 atoms, 216 k-points, spin-polarised): 90 s on 8 vCPUs (Intel Xeon).", "NumPy and SciPy, dipolar sum over the spin density: 7 s on 8 vCPUs (Intel Xeon).", "r²SCAN single point with force-theorem magnetic anisotropy, continued from the converged state, 2 runs (16 atoms, 216 k-points, spin-polarised): 12 min (1,728-point k-mesh for the non-self-consistent bands) and 24 min (5,832-point k-mesh for the non-self-consistent bands) on 8 vCPUs (Intel Xeon).", "Together these used 5.1 vCPU-hours."]}}